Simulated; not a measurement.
{"series": "The ideal strength of wurtzite crystals in biaxial tension in (1 0 -1 0)", "what_changes": "the crystal", "about": "These values are gathered from the members' own records, and the series may have further members that aren't given here. A pair of members is compared in the methods that have both. The methods disagree on it if two put it in opposite orders, each by more than any stated margin, and it's otherwise too close to tell if one is within that margin. Signs are counted likewise. A percentage is null where the mean size is within the margin. Agreement between methods doesn't show that they're right.", "quantities": [{"quantity": "the peak stress, in GPa", "methods_and_checks": ["The ideal strength is the first peak of the true stress against the engineering strain, along a path that keeps the cell's periodicity and the symmetry that the load leaves. It is an upper bound for a crystal with no defects, and real ones usually fail far below it. Each functional followed its own path in VASP 6.6.1 (a patched build), but any value of HSE06's is an estimate from a single point. Values of this sort haven't been checked against measurements."], "members": [{"member": "wurtzite AlN", "r2SCAN": 40.6, "PBEsol": 38.0, "RPBE": 34.9, "HSE06": 40.7}, {"member": "wurtzite ZnO", "note": "In r²SCAN the path becomes unstable at about 12.8% strain and 21.5 GPa, which is 96% of its highest stress, by a long elastic wave that runs along about (0, -1, 0) in x, y and z and moves the atoms along (0, 1, 0). Beyond that the crystal would leave this path. It may fail there, or turn into a less symmetric form that carries more, which wasn't followed.", "r2SCAN": 22.3, "PBEsol": 21.7, "RPBE": 16.2, "HSE06": 22.5}, {"member": "wurtzite GaN", "note": "In r²SCAN the path becomes unstable at very roughly 12.9% strain and 32.3 GPa, which is 96% of its highest stress, by a long elastic wave that runs along about (0, -1, 0) in x, y and z and moves the atoms along (0, -1, 0). The tests place it only between 31.5 and 33.2 GPa. Beyond that the crystal would leave this path. It may fail there, or turn into a less symmetric form that carries more, which wasn't followed.", "r2SCAN": 33.6, "PBEsol": 32.1, "RPBE": 26.6, "HSE06": 34.2}], "agreement": {"margin": 0.2, "all methods": {"on_each_member's_sign": {"agree": 3, "disagree": 0}, "on_each_pair's_order": {"agree": 3, "disagree": 0}}, "PBEsol against r2SCAN": {"on_each_member's_sign": {"agree": 3, "disagree": 0}, "on_each_pair's_order": {"agree": 3, "disagree": 0}, "mean_difference": -1.57, "mean_absolute_difference_as_percent_of_the_mean_size": 4.9, "mean_absolute_difference_in_changes_between_members_as_percent_of_their_mean_size": 10.9}, "RPBE against r2SCAN": {"on_each_member's_sign": {"agree": 3, "disagree": 0}, "on_each_pair's_order": {"agree": 3, "disagree": 0}, "mean_difference": -6.27, "mean_absolute_difference_as_percent_of_the_mean_size": 19.5, "mean_absolute_difference_in_changes_between_members_as_percent_of_their_mean_size": 7.1}, "HSE06 against r2SCAN": {"on_each_member's_sign": {"agree": 3, "disagree": 0}, "on_each_pair's_order": {"agree": 3, "disagree": 0}, "mean_difference": 0.3, "mean_absolute_difference_as_percent_of_the_mean_size": 0.9, "mean_absolute_difference_in_changes_between_members_as_percent_of_their_mean_size": 2.7}}}, {"quantity": "the strain at the peak, in per cent", "methods_and_checks": ["The ideal strength is the first peak of the true stress against the engineering strain, along a path that keeps the cell's periodicity and the symmetry that the load leaves. It is an upper bound for a crystal with no defects, and real ones usually fail far below it. Each functional followed its own path in VASP 6.6.1 (a patched build), but any value of HSE06's is an estimate from a single point. Values of this sort haven't been checked against measurements."], "members": [{"member": "wurtzite AlN", "r2SCAN": 16.0, "PBEsol": 16.0, "RPBE": 16.0}, {"member": "wurtzite ZnO", "note": "In r²SCAN the path becomes unstable at about 12.8% strain and 21.5 GPa, which is 96% of its highest stress, by a long elastic wave that runs along about (0, -1, 0) in x, y and z and moves the atoms along (0, 1, 0). Beyond that the crystal would leave this path. It may fail there, or turn into a less symmetric form that carries more, which wasn't followed.", "r2SCAN": 14.0, "PBEsol": 14.6, "RPBE": 12.0}, {"member": "wurtzite GaN", "note": "In r²SCAN the path becomes unstable at very roughly 12.9% strain and 32.3 GPa, which is 96% of its highest stress, by a long elastic wave that runs along about (0, -1, 0) in x, y and z and moves the atoms along (0, -1, 0). The tests place it only between 31.5 and 33.2 GPa. Beyond that the crystal would leave this path. It may fail there, or turn into a less symmetric form that carries more, which wasn't followed.", "r2SCAN": 16.0, "PBEsol": 16.0, "RPBE": 14.9}], "agreement": {"margin": 2.0, "all methods": {"on_each_member's_sign": {"agree": 3, "disagree": 0}, "on_each_pair's_order": {"agree": 0, "disagree": 0, "too_close_to_tell": 3}}, "PBEsol against r2SCAN": {"on_each_member's_sign": {"agree": 3, "disagree": 0}, "on_each_pair's_order": {"agree": 0, "disagree": 0, "too_close_to_tell": 3}, "mean_difference": 0.2, "mean_absolute_difference_as_percent_of_the_mean_size": 1.3, "mean_absolute_difference_in_changes_between_members_as_percent_of_their_mean_size": null}, "RPBE against r2SCAN": {"on_each_member's_sign": {"agree": 3, "disagree": 0}, "on_each_pair's_order": {"agree": 0, "disagree": 0, "too_close_to_tell": 3}, "mean_difference": -1.03, "mean_absolute_difference_as_percent_of_the_mean_size": 6.7, "mean_absolute_difference_in_changes_between_members_as_percent_of_their_mean_size": null}}}]}